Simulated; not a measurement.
{"formula": "Fr5AuPoO2", "space_group": "P4/mmm", "property": "band gap", "method": {"name": "HSE06, without phonons or spin–orbit coupling, but for the values that name the coupling", "program": "dft", "known_error": "We have no test against measurement on compounds of Po or At, and in our tests on 56 of Tl, Pb or Bi, HSE06 without spin–orbit coupling missed the measured gap by 0.5 eV on average, and was usually too wide."}, "notes": ["The change that spin–orbit coupling makes to the gap is from HSE06 made self-consistent with it.", "In our tests on 16 gaps under 4 eV, HSE06 with the coupling was 0.2 eV narrower than measured on average, and it can be 1 eV narrower in an ionic crystal.", "The remaining notes are on the crystal's structure and ground state.", "Nearly all the compounds of Fr and Po from which the hull is built are copies of like elements' compounds, so a missing competing phase is likelier than usual."], "structure": {"cell": {"a": 6.083, "c": 9.88}, "sites": [["Fr", "1a", 0, 0, 0], ["Fr", "4i", 0, 0.5, 0.2759], ["Au", "1b", 0, 0, 0.5], ["Po", "1c", 0.5, 0.5, 0], ["O", "2g", 0, 0, 0.2971]], "relaxed_in": "r²SCAN+rVV10", "starting_structure": "a guess, made by putting other elements into another crystal's structure, with its cell estimated from like compounds, by learned potentials and a fit to DFT's volumes"}, "values": {"band_gap_eV": 1.64, "gap_type": "indirect", "valence_top_at": "Z", "conduction_bottom_at": "Γ", "least_direct_gap_eV": 1.67, "least_direct_gap_at": "Γ", "band_gap_with_spin_orbit_eV": 1.47, "gap_type_with_spin_orbit": "indirect, but nearly direct", "least_direct_gap_with_spin_orbit_eV": 1.49}, "ground_state": {"method": "r²SCAN+rVV10", "program": "dft", "energy_above_hull_meV_per_atom": 0, "band_gap_eV": 0.75, "band_gap_with_spin_orbit_eV": 0.69, "magnetic_order": "none"}, "notes_on_the_results": {"notes": ["The coupling changes the ground state's gap by at most a third, and on average narrows its direct gaps by under a third of the least one, so the bands are taken not to be inverted by it."]}, "run_times": {"this_property": ["HSE06 single point (9 atoms, 32 k-points): 11 s on 16 vCPUs (AMD EPYC).", "HSE06 single point with band energies (9 atoms, 18 k-points, bands at 3 k-points): 25 s on 32 vCPUs (Intel Xeon).", "HSE06+SOC single point (9 atoms, 32 k-points): 9.9 min on 32 vCPUs (Intel Xeon).", "Together these used 5.6 vCPU-hours."]}}